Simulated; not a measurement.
{"formula": "Al2SnS4", "space_group": "Cccm", "property": "infrared spectrum", "method": {"name": "r²SCAN, from the harmonic vibrations at Γ and the Born charges", "program": "dft", "known_error": "In our tests of r²SCAN on 200 measured infrared and Raman lines of 41 crystals, half of the frequencies were within 1.6% and nine in ten within 7%, soft ones worst, but no intensity was compared with a measurement."}, "notes": ["By symmetry, the optical modes are 5Ag + 6B1g + 5B2g + 5B3g, seen in Raman spectra alone; 3B1u + 6B2u + 6B3u, seen in infrared spectra alone; and 3Au, seen in neither.", "Only a few kinds of bond are examined in naming a mode's motion, so it may also stretch others.", "The lines are at their harmonic, transverse frequencies, and a negative one is imaginary. Stability away from Γ wasn't calculated. Intensities are areas, averaged over directions and for a mole of the formula as it's written. A relative one has the largest as 100, and is null where symmetry forbids the line. Brackets give the direction of the field that is absorbed. Only the main shares of the kinetic energy are given.", "The values leave out spin–orbit coupling.", "The remaining notes are on the crystal's structure and ground state.", "The gap in r²SCAN is typically 20 to 30% too narrow, by our tests."], "caution": "Some of these results are doubtful; see the notes after them.", "structure": {"cell": {"a": 5.939, "b": 10.338, "c": 10.358}, "sites": [["Al", "8l", 0.0013, 0.2622, 0], ["Sn", "4a", 0, 0, 0.25], ["S", "8k", 0.25, 0.25, 0.1651], ["S", "8l", 0.2312, 0.9141, 0]], "relaxed_in": "r²SCAN", "starting_structure": "a guess, made by putting other elements into another crystal's structure, and relaxing or resizing it with learned potentials"}, "values": {"infrared_active_lines": 15, "strongest_line_cm-1": null, "as_calculated_for_the_unstable_structure": {"strongest_line_cm-1": 393, "its_intensity_km_per_mol": 744, "total_intensity_km_per_mol": 4229, "highest_polar_longitudinal_frequency_cm-1": 512, "lines": [{"frequency_cm-1": -66, "symmetry": "B2g", "relative_intensity": null, "raman_active": true, "kinetic_energy": "Sn 93%"}, {"frequency_cm-1": -59, "symmetry": "B2u (∥ b)", "relative_intensity": 66, "raman_active": false, "kinetic_energy": "Sn 56%, S 35%"}, {"frequency_cm-1": -44, "symmetry": "B3g", "relative_intensity": null, "raman_active": true, "kinetic_energy": "Sn 82%, S 18%"}, {"frequency_cm-1": -28, "symmetry": "B1u (∥ c)", "relative_intensity": 61, "raman_active": false, "kinetic_energy": "Sn 60%, S 31%"}, {"frequency_cm-1": -7, "symmetry": "B3u (∥ a)", "relative_intensity": 15, "raman_active": false, "kinetic_energy": "S 45%, Sn 34%, Al 21%"}, {"frequency_cm-1": 78, "symmetry": "B3u (∥ a)", "relative_intensity": 1, "raman_active": false, "kinetic_energy": "S 55%, Sn 26%, Al 19%"}, {"frequency_cm-1": 86, "symmetry": "B3g", "relative_intensity": null, "raman_active": true, "kinetic_energy": "S 82%, Sn 18%"}, {"frequency_cm-1": 92, "symmetry": "B2u (∥ b)", "relative_intensity": 2, "raman_active": false, "kinetic_energy": "S 65%, Al 31%"}, {"frequency_cm-1": 106, "symmetry": "B1g", "relative_intensity": null, "raman_active": true, "kinetic_energy": "Sn 99%"}, {"frequency_cm-1": 116, "symmetry": "B2g", "relative_intensity": null, "raman_active": true, "kinetic_energy": "S 97%"}, {"frequency_cm-1": 118, "symmetry": "Au", "relative_intensity": null, "raman_active": false, "kinetic_energy": "S 60%, Al 40%"}, {"frequency_cm-1": 139, "symmetry": "B3g", "relative_intensity": null, "raman_active": true, "kinetic_energy": "S 69%, Al 31%"}, {"frequency_cm-1": 155, "symmetry": "B2g", "relative_intensity": null, "raman_active": true, "kinetic_energy": "S 94%"}, {"frequency_cm-1": 168, "symmetry": "B3g", "relative_intensity": null, "raman_active": true, "kinetic_energy": "S 89%"}, {"frequency_cm-1": 173, "symmetry": "B2g", "relative_intensity": null, "raman_active": true, "kinetic_energy": "S 54%, Al 44%"}, {"frequency_cm-1": 174, "symmetry": "B1g", "relative_intensity": null, "raman_active": true, "kinetic_energy": "Al 51%, S 49%"}, {"frequency_cm-1": 180, "symmetry": "Ag", "relative_intensity": null, "raman_active": true, "kinetic_energy": "Al 52%, S 48%"}, {"frequency_cm-1": 194, "symmetry": "B3u (∥ a)", "relative_intensity": 5, "raman_active": false, "kinetic_energy": "S 88%"}, {"frequency_cm-1": 196, "symmetry": "B2u (∥ b)", "relative_intensity": 16, "raman_active": false, "kinetic_energy": "S 85%"}, {"frequency_cm-1": 197, "symmetry": "B1u (∥ c)", "relative_intensity": 19, "raman_active": false, "kinetic_energy": "S 86%"}, {"frequency_cm-1": 201, "symmetry": "Au", "relative_intensity": null, "raman_active": false, "kinetic_energy": "S 98%"}, {"frequency_cm-1": 288, "symmetry": "Ag", "relative_intensity": null, "raman_active": true, "kinetic_energy": "S 68%, Al 32%"}, {"frequency_cm-1": 288, "symmetry": "B1g", "relative_intensity": null, "raman_active": true, "kinetic_energy": "S 73%, Al 27%"}, {"frequency_cm-1": 306, "symmetry": "B3u (∥ a)", "relative_intensity": 0, "raman_active": false, "kinetic_energy": "S 100%"}, {"frequency_cm-1": 313, "symmetry": "B2u (∥ b)", "relative_intensity": 3, "raman_active": false, "kinetic_energy": "S 99%"}, {"frequency_cm-1": 361, "symmetry": "B1g", "relative_intensity": null, "raman_active": true, "kinetic_energy": "S 78%, Al 22%", "motion": "stretches Al–S"}, {"frequency_cm-1": 361, "symmetry": "Ag", "relative_intensity": null, "raman_active": true, "kinetic_energy": "S 77%, Al 23%", "motion": "stretches Al–S"}, {"frequency_cm-1": 366, "symmetry": "B3g", "relative_intensity": null, "raman_active": true, "kinetic_energy": "Al 58%, S 42%", "motion": "stretches Al–S"}, {"frequency_cm-1": 375, "symmetry": "B2g", "relative_intensity": null, "raman_active": true, "kinetic_energy": "Al 51%, S 49%", "motion": "stretches Al–S"}, {"frequency_cm-1": 381, "symmetry": "B1g", "relative_intensity": null, "raman_active": true, "kinetic_energy": "S 73%, Al 27%", "motion": "stretches Al–S"}, {"frequency_cm-1": 381, "symmetry": "Ag", "relative_intensity": null, "raman_active": true, "kinetic_energy": "S 75%, Al 25%", "motion": "stretches Al–S"}, {"frequency_cm-1": 393, "symmetry": "B3u (∥ a)", "relative_intensity": 100, "raman_active": false, "kinetic_energy": "Al 65%, S 35%", "motion": "stretches Al–S"}, {"frequency_cm-1": 395, "symmetry": "B2u (∥ b)", "relative_intensity": 38, "raman_active": false, "kinetic_energy": "Al 63%, S 37%", "motion": "stretches Al–S"}, {"frequency_cm-1": 443, "symmetry": "B1u (∥ c)", "relative_intensity": 87, "raman_active": false, "kinetic_energy": "Al 60%, S 40%", "motion": "stretches Al–S"}, {"frequency_cm-1": 446, "symmetry": "B3u (∥ a)", "relative_intensity": 97, "raman_active": false, "kinetic_energy": "Al 65%, S 34%", "motion": "stretches Al–S"}, {"frequency_cm-1": 453, "symmetry": "B2u (∥ b)", "relative_intensity": 57, "raman_active": false, "kinetic_energy": "Al 64%, S 36%", "motion": "stretches Al–S"}, {"frequency_cm-1": 485, "symmetry": "Au", "relative_intensity": null, "raman_active": false, "kinetic_energy": "Al 59%, S 41%", "motion": "stretches Al–S"}, {"frequency_cm-1": 510, "symmetry": "Ag", "relative_intensity": null, "raman_active": true, "kinetic_energy": "Al 68%, S 32%", "motion": "stretches Al–S"}, {"frequency_cm-1": 511, "symmetry": "B1g", "relative_intensity": null, "raman_active": true, "kinetic_energy": "Al 73%, S 27%", "motion": "stretches Al–S"}]}}, "ground_state": {"method": "r²SCAN", "program": "dft", "energy_above_hull_meV_per_atom": 38, "magnetic_order": "none"}, "notes_on_the_results": {"notes": ["The second strongest line, at 446 cm⁻¹, is 97% as strong as the strongest, so a small error could make them change places. No line or strength counts as a value, since the structure is unstable.", "The Born charges, as means over directions and each element's atoms, are 2.52 for Al, 4.52 for Sn and −2.39 for S. A line's dipole needn't follow from the mean Born charges, since their principal values run from 2.04 to 3.43 for Al, from 2.78 to 5.39 for Sn and from −3.27 to −1.54 for S.", "An imaginary frequency means that in r²SCAN the crystal would distort along that vibration. Moving the atoms along the vibration at 66i cm⁻¹ would lower the space group to C2/c."]}, "run_times": {"this_property": ["r²SCAN DFPT Γ-point phonons, permittivity and Born charges with their ground state (14 atoms, 48 k-points, further k-points of its own for the field's response): 60 s on 16 vCPUs (Intel Xeon)."]}}